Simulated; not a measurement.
{"reaction": "CuI + SiH2 → Cu(SiH2I)", "what": "Insertion in the gas: SiH2 inserts into the Cu–I bond.", "about": "One reaction of two uncharged molecules in the gas. The first is a precursor for atomic layer or chemical vapour deposition, a fragment of one or the product of its earlier exchanges, and the other a co-reactant, etchant, by-product or radical that it may meet. Such reactions run where doses overlap, and are only analogues of those on a surface. The reaction was listed by rule, so the same pair may react faster in another way, and its molecules may never have been made. Each is taken as a monomer, though some, such as BH3 and many of Al's, dimerise. Formulas show which atoms are joined, and no multiple bonds.", "method": {"program": "PySCF 2.15.1, in Gaussian basis sets with density fitting. Elements beyond Kr have scalar-relativistic core potentials, and lighter ones no relativity.", "search": "The learned potential OrbMol-v2 searched each molecule's shapes, conformers and spins. It sought the path from random guesses with the bonds half made, and by drawing the free molecules together, and followed each saddle down on both sides. Isomers of one complex are taken to interconvert freely.", "structures": "The lowest few forms of each molecule and the lowest path's saddles were relaxed in ωB97X-D3(BJ), in def2-TZVP with def2-SVP on C and H. So were that path's intermediates, and the reactants' complex and the deepest one where the potential binds them by over 34 kJ/mol, in one whole spin. That functional also gave the harmonic vibrations (by finite differences), the dipoles, the Mayer bond orders and the Hirshfeld charges, whose free atoms are spherical, spin-restricted Hartree–Fock ones.", "energies": "Single points on those structures in def2-TZVPD, with no counterpoise correction. ωB97M-V is the main method, and each molecule has the spin that is lowest in it. Open shells are unrestricted, and so is a singlet saddle, pair's complex or molecule with a partly filled d shell, where ωB97X-D3(BJ) finds that lower. Those states were tested for stability only in that functional, from which the others start. The d⁰ molecules of Cr, Ru and Os were tested too, unless a doubt says otherwise, but are taken as open shells only where all four functionals prefer that by 8 kJ/mol or more, since exact exchange favours it. Other singlet molecules are restricted and untested. r²SCAN has no exact exchange, and usually puts barriers too low. Spin–orbit coupling is left out, but for the levels of free O, OH and halogen atoms, which are from separate first-order PBE0 runs in our DFT code.", "CCSD(T)": "On restricted Hartree–Fock orbitals with a frozen core, in def2-TZVPP, plus MP2's change on going to def2-QZVPP. It isn't extrapolated to a complete basis. Transition metals' outer s and p shells, and the d shells of Ga to Br and In to I, are correlated in these valence bases with no counterpoise correction, which overbinds their saddles and complexes (by up to 26 kJ/mol, or 39%, in a few tests in MP2).", "thermal_terms": "Ideal gases at 1 bar, of rigid rotors with unscaled harmonic vibrations, each in one conformer. The entropy of modes under about 100 cm⁻¹ is damped by Grimme's formula. All the methods share these terms.", "rates": "Transition-state theory from the free reactants over each saddle, with Eckart's tunnelling. That is in series with their meeting, as hard spheres 5 Å across, and with the products' parting, by detailed balance with such a meeting (or for a single product, with its falling apart at kT/h). They're forward rates, in the limit of high pressure, with any complex in a steady state. An error of 10 kJ/mol changes one eightfold at 300 °C. The shared entropies' error can be tenfold too, and isn't in the spread."}, "known_errors": ["Against measurements on small molecules, ωB97M-V missed three of our five marks. Its reaction enthalpies are off by 7 kJ/mol on average (8%) in 27 cases with no transition metal, which passed, and by 20 (24%) in 14 with one, which missed. Its 16 rates of abstraction are off threefold on average, which passed. Its 12 other rates are off twentyfold, and their changes between like cases by 106%, which missed. The worst are its only two of transition metals: Ti(NMe2)4 with NH3 is ten million times too slow, for no known reason, and Fe(CO)4 with H2, which changes spin, 20,000 times too fast. Its 20 activation energies are off by 7 kJ/mol (42%), which missed. In that order CCSD(T), which lacks that Ti case, is off by 6%, 16%, elevenfold, eightfold and 21%. Four more cases have no calculated rate. Nearly all the rates are of silanes and germanes, and none is of Mo, W, Ru, Rh or Ir, nor of an exchange between centres, a silylation, an addition to an oxo or a transfer of O.", "In 47 random cases with a rate, most of them small, a separate search from other random starts gave one over ten times higher in 1 (2%), by 300,000 times, and over ten times lower in 2.", "DFT refines only the potential's lowest saddle for a stage, unless that fails. "], "molecules": {"CuI": {"spin": "singlet", "reacting_bonds": ["Cu–I 2.37 Å, order 1.04"], "charges_e": ["Cu +0.36"], "dipole_D": 5.15, "symmetry_number": 1}, "SiH2": {"spin": "singlet", "dipole_D": 0.27, "symmetry_number": 2}, "Cu(SiH2I)": {"spin": "singlet", "reacting_bonds": ["Cu–Si 2.24 Å, order 1.06", "Si–I 2.46 Å, order 1.07"], "charges_e": ["Cu +0.26", "Si +0.03"], "dipole_D": 4.65, "symmetry_number": 1}}, "the_parted_bond_in_the_product": "Cu–I 3.80 Å, order 0.04", "reaction_enthalpy_at_298_K_kJ_mol": {"ωB97M-V": -199.1, "PW6B95-D3(BJ)": -214.6, "PBE0-D3(BJ)": -227.4, "r²SCAN-D4": -242.5, "CCSD(T)": -202.7, "range": "43.4 kJ/mol, 20% of their mean size", "signs": "agree"}, "of_which_zero_point_kJ_mol": 15.1, "reaction_entropy_at_298_K_J_mol_K": -137.0, "ωB97M-V_reaction_free_energy_at_1_bar_kJ_mol": {"100 °C": -147.7, "200 °C": -133.6, "300 °C": -119.5, "400 °C": -105.6}, "paths": [{"whole_spin": "singlet", "tries": 64, "path": "The lowest found. A lower one may exist.", "stages": [{"no_barrier": "On the potential the free reactants can fall together into the product with no barrier. ωB97X-D3(BJ) single points at 26 places on that approach, from +0 to -235 kJ/mol over those molecules in their lowest spins, show none over 4 kJ/mol, though one between two of them wouldn't show, and that functional and basis tend to bind more than ωB97M-V does."}], "lowest_complexes_found": [{"what": "the reactants' complex", "enthalpy_over_the_free_reactants_at_298_K_kJ_mol": {"ωB97M-V": -164.6, "PW6B95-D3(BJ)": -170.7, "PBE0-D3(BJ)": -182.5, "r²SCAN-D4": -223.7, "range": "59.1 kJ/mol, 32% of their mean size", "signs": "agree"}, "entropy_at_298_K_J_mol_K": -137.7, "parting": ["Cu–I 2.39 Å, order 1.03"], "forming": ["Cu–Si 2.19 Å, order 1.03", "Si–I 4.58 Å, order 0.08"], "charge_on_the_first_reactants_atoms_e": -0.2}]}], "rates": {"no_saddle": "The methods enter only by the reaction's free energy, so their agreement says nothing of the rate's error.", "°C": [100, 200, 300, 400], "log10_rate_constant_cm3_per_molecule_and_s": {"hard spheres": [-9.4, -9.3, -9.3, -9.2]}, "ωB97M-V_log10_chance_per_collision": [0.0, 0.0, 0.0, 0.0], "ωB97M-V_limited_at_300_°C_by": "the reactants' meeting, so this is only a ceiling, and the need to line up can make the real rate far lower"}, "doubts": ["A single product has to lose its energy in collisions, so at a reactor's low pressure the rate can be far lower, or the product may fall apart in another way."], "run_times": ["search over shapes, conformers and spins, with the learned potential OrbMol-v2, 3 runs (2 to 5 atoms): 12 to 18 s each on 4 vCPUs (AMD EPYC, Intel Xeon).", "ωB97X-D3(BJ) relaxations and vibrations, and single points in four functionals, in PySCF, 2 runs (2 to 5 atoms): 67 to 295 s each on 16 vCPUs (AMD EPYC).", "ωB97X-D3(BJ) relaxations and vibrations, and single points in four functionals, in PySCF (3 atoms): 13 s on 4 vCPUs (AMD EPYC).", "search for a reaction's path, with the learned potential OrbMol-v2 (5 atoms): 43 s on 16 vCPUs (Intel Xeon).", "ωB97X-D3(BJ) single points along a path, in PySCF (5 atoms): 177 s on 4 vCPUs (AMD EPYC).", "ωB97X-D3(BJ) relaxation of a complex, its vibrations, and single points in four functionals, in PySCF (5 atoms): 149 s on 4 vCPUs (AMD EPYC).", "CCSD(T) in a triple-zeta basis, and MP2 in that and a quadruple-zeta one, in PySCF, 2 runs (2 to 3 atoms): 7 to 81 s each on 4 vCPUs (AMD EPYC).", "CCSD(T) in a triple-zeta basis, and MP2 in that and a quadruple-zeta one, in PySCF (5 atoms): 152 s on 8 vCPUs (AMD EPYC)."]}